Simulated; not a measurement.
{"material": "Im-3m Mo(100) on P4₁2₁2 SiO₂(001)", "family": "metals on semiconductors and insulators", "design": {"substrate": "SiO2 P4_12_12", "film": "Mo", "fit": 1}, "method": "One abrupt interface between two stoichiometric slabs in vacuum, at 0 K, with the film strained to the substrate. Indices are on the axes of each space group's standard setting. Each crystal was relaxed beforehand in r²SCAN+rVV10 in VASP. The learned potential PET-MAD ranked its faces and endings, and with D3 chose the arrangement, and but for magnetic metals and some other magnets set the film's thinning and inner displacements and each slab's far face, which DFT holds as they are. r²SCAN+rVV10 in our DFT code (PAW, 480 eV, dipole correction) relaxed up to 6 Å on each side of the interface, and the same atoms of each slab alone, for up to three pairs of endings. The values are those of the pair with the highest work of separation less the cost of its two cuts, which is the potential's less what the bare slabs gain in DFT. That pair's bare substrate is then looked up in a table, made once beforehand, of the slabs that this library's calculations relaxed for the same cut of that face. The lowest in the same cell and on the same k-mesh is taken, unless one on another mesh, or in a smaller cell that tiles this one, is clearly lower. Any with more paired anions is passed over. The table's slab is run as it stands, in this cell and on this k-mesh, and here it's 0.98 J/m² lower than the search's own. So the work of separation, the substrate's bare levels and the dipole are that slab's. The bare film is the search's own, and may not be its lowest. The field that carries the joined cell's band edges to the interface is still fitted with the search's own slab. Band edges are those of the unstrained bulk crystals in HSE06, plus any spin–orbit shift, lined up by the atoms' potentials in each slab's middle, and followed to the interface along any field there.", "check_against_measurements": {"summary": "The barriers were compared with published measurements on 249 pairs, whatever face was measured and with a pair's two barriers related by its measured gap, and were 0.45 eV off for electrons and 0.53 for holes (root mean square), with the largest misses on wide gaps. Their differences between two substrates under one metal beat predicting none, though for electrons only narrowly without the gaps of over 5 eV, but those between two metals on one substrate didn't: they were 0.44 eV off against 0.38, though 70% of those measured at 0.2 eV or more had the right sign. The works were compared with those of 62 pairs, mostly from liquid drops on ceramics or glass and then raised by 28% (the median by which the solid metals' calculated surface energies exceed their liquids' measured surface tensions), and were 0.76 J/m² too high on average, most of all on nitrides, SiC and diamond, and their differences were worse than predicting none (1.04 against 0.54 J/m²). The dipole is unchecked. Where two metals' barriers were calculated to differ by 0.65 eV or more, the measured difference was typically a third of that, so a ranking of metals is the calculation's, and may not hold in real contacts. The 25 electron barriers that were calculated at 0.6 eV or less, with 1.5 eV or more for holes, were 0.5 eV too low on average. About a fifth of the library was added after this comparison: most of its magnets, ordered alloys and semimetals, every crystal of over 24 atoms, and those with Pr, Nd or a noble gas. Eleven electron barriers with those metals, seven of them Cr's, were then 0.77 eV off, or 0.43 without Cr on BN, which was 2.2 eV too low. Three more were stopped unfinished.", "properties": {"electron barrier": {"bar": "missed, with an error in a change of substrate of 0.63 eV, against a bar of 0.40 and 1.31 for predicting no change", "least_change_taken_as_resolved": "0.65 eV"}, "hole barrier": {"bar": "missed, with an error in a change of substrate of 0.80 eV, against a bar of 0.40 and 1.71 for predicting no change", "least_change_taken_as_resolved": "0.8 eV"}}, "failed": {"a barrier's change between two metals on one substrate": "an error of 0.44 eV, against a bar of 0.40 and 0.38 for predicting no change", "work of separation": "an error in a change of 1.04 J/m², against a bar of 0.45 and 0.54 for predicting no change"}}, "known_limit": "Against measurements of liquid metals on crystals with a gap, this method's works of separation did worse than predicting no change. They are those of ideal, clean faces, and can be many times the measured ones, above all on diamond, SiC and nitrides.", "warnings": ["Nothing tests how far the two crystals would react in time, or whether this interface could be grown. Other faces, endings or oxygen contents can give very different values."], "caution": "Some of these results are doubtful; see the notes after them.", "substrate": {"formula": "SiO2", "space_group": "P4_12_12", "lattice_lengths_A": [4.954, 4.954, 6.855], "face": "(001)", "cells_in_the_ending": 1, "outer_planes_before_relaxing": "O, Si at 1.3 Å, O at 1.7 Å, O at 2.5 Å", "on_the_relaxed_bare_face": "each element's outermost atom lies at a depth of 0.0 Å for O and 1.2 Å for Si", "hse06_gap_eV": 7.56, "r2scan_rvv10_gap_without_spin_orbit_coupling_eV": 6.27, "spin_orbit_coupling_included": false, "bare_ionisation_energy_eV": 9.43, "bare_electron_affinity_eV": 1.87}, "film": {"formula": "Mo", "space_group": "Im-3m", "lattice_lengths_A": [3.149, 3.149, 3.149], "face": "(100)", "cells_in_the_ending": 1, "outer_planes_before_relaxing": "Mo, Mo at 1.6 Å", "note": "The lattice lengths are the unstrained crystal's, and the bare levels the strained film's.", "bare_work_function_eV": 3.9}, "fit": "5 cells of Mo(100) on 2 of SiO₂(001), with [012] along [110], in 49.1 Å² and 106 atoms; the film is strained by −0.5% and −0.5% in the plane and +0.4% along its normal", "values": {"electron_barrier_eV": 3.07, "hole_barrier_eV": 4.48, "work_of_separation_J_per_m2": 1.23, "shortest_distance_across_A": 2.05, "interface_dipole_eV": -1.04}, "standard_errors": {}, "definitions": {"electron_barrier_eV": "The substrate's conduction edge less the Fermi level.", "hole_barrier_eV": "The Fermi level less the substrate's valence edge.", "work_of_separation_J_per_m2": "The energy to part the interface into two relaxed slabs, with the film still strained.", "shortest_distance_across_A": "The shortest distance between an atom of the substrate and one of the film.", "interface_dipole_eV": "How far joining raises the film's levels against the substrate's, from where a common vacuum level puts them."}, "search": ["the learned potential PET-MAD, with D3's dispersion, relaxed 32 placings of 2 pairs of endings, and has a work of separation of 2.09 J/m² for this one, against its own bare slabs", "SiO₂ ends, before relaxing and in one cell of its face, in O, Si at 1.3 Å, O at 1.7 Å, O at 2.5 Å"], "other_endings": ["with SiO₂ ending in O, Si at 0.4 Å, O at 0.9 Å, O at 1.7 Å, the search's own cells rank 0.14 J/m² behind in the same DFT, and that pair was taken no further"], "bonding": "shortest distance across 2.05 Å (Mo–O, the film's atom first); contacts within 1.17 times their covalent radii and 0.7 Å of both atoms' shortest: Mo–O 10.2 per nm² at 2.05–2.56 Å, Mo–Si 8.2 per nm² at 2.41–3.05 Å", "structure": {"cell_A": [[4.954, 4.954, 0.0], [-4.954, 4.954, 0.0], [0.0, 0.0, 44.8]], "symbols": "O Si O O Si O O Si O O Si O O Si O O Si O O Si O O Si O O Si O O Si O O Si O O Si O O Si O O Si O O Si O O Si O O Si O O Si O O Si O O Si O O Si O O Si O Mo Mo Mo Mo Mo Mo Mo Mo Mo Mo Mo Mo Mo Mo Mo Mo Mo Mo Mo Mo Mo Mo Mo Mo Mo Mo Mo Mo Mo Mo Mo Mo Mo Mo Mo Mo Mo Mo Mo Mo", "substrate_atoms": 66, "positions_from_the_learned_potential_A": [[-1.91, 6.25, 7.01], [-3.05, 5.9, 7.94], [1.26, 4.46, 8.24], [1.22, 1.94, 9.01], [1.5, 3.45, 9.49], [3.04, 3.63, 9.96], [0.56, 3.79, 10.75], [3.99, 3.99, 11.21], [-1.18, 5.52, 11.66], [-1.3, 8.0, 12.48], [-1.51, 6.47, 12.93], [-3.05, 6.26, 13.38], [-0.57, 6.13, 14.19], [0.96, 0.96, 14.64], [1.17, 4.38, 15.09], [1.3, 1.91, 15.91], [1.51, 3.44, 16.36], [3.05, 3.65, 16.8], [0.57, 3.78, 17.62], [3.99, 3.99, 18.07], [-1.17, 5.52, 18.52], [-1.3, 8.0, 19.33], [-1.51, 6.47, 19.78], [-3.05, 6.23, 20.2], [-0.57, 6.15, 21.06], [-3.99, 5.91, 21.46], [1.09, 4.38, 22.03], [1.42, 1.86, 22.72], [1.53, 3.39, 23.22], [3.08, 3.75, 23.6], [0.56, 3.52, 24.52], [-0.92, 8.42, 24.89], [-1.24, 6.85, 25.4], [3.04, 6.25, 7.01], [1.91, 5.9, 7.94], [-3.69, 4.46, 8.24], [1.22, 6.89, 9.01], [-3.45, 3.45, 9.49], [-1.91, 3.63, 9.96], [0.56, 8.74, 10.75], [-0.97, 3.99, 11.21], [3.77, 5.52, 11.66], [-1.3, 3.05, 12.48], [-1.51, 1.51, 12.93], [1.91, 6.26, 13.38], [-0.57, 1.17, 14.19], [0.96, 5.92, 14.64], [-3.78, 4.38, 15.09], [1.3, 6.86, 15.91], [-3.44, 3.44, 16.36], [-1.91, 3.65, 16.8], [0.57, 8.73, 17.62], [-0.96, 3.99, 18.07], [3.78, 5.52, 18.52], [-1.3, 3.05, 19.33], [-1.51, 1.51, 19.78], [1.92, 6.21, 20.26], [-0.57, 1.23, 21.06], [0.95, 5.9, 21.52], [-3.87, 4.36, 21.89], [1.33, 6.87, 22.77], [-3.39, 3.47, 23.13], [-1.87, 3.84, 23.51], [0.65, 8.71, 24.49], [-1.07, 3.69, 24.94], [-1.41, 2.1, 25.43], [-1.84, 3.37, 37.79], [0.14, 2.37, 36.42], [-1.84, 3.36, 34.76], [0.14, 2.36, 33.22], [-1.84, 3.36, 31.6], [0.15, 2.38, 30.07], [-1.84, 3.34, 28.45], [0.12, 2.49, 26.95], [-2.83, 6.34, 37.79], [-0.85, 5.34, 36.42], [-2.83, 6.33, 34.76], [-0.85, 5.34, 33.22], [-2.84, 6.33, 31.61], [-0.85, 5.35, 30.05], [-2.87, 6.23, 28.44], [-0.95, 5.44, 26.83], [0.14, 7.33, 37.79], [2.12, 6.33, 36.42], [0.14, 7.32, 34.76], [2.12, 6.33, 33.22], [0.14, 7.31, 31.61], [2.13, 6.32, 30.06], [0.2, 7.37, 28.46], [2.35, 6.41, 26.94], [4.1, 5.35, 37.79], [-3.83, 4.35, 36.42], [4.1, 5.34, 34.76], [-3.83, 4.35, 33.22], [4.1, 5.33, 31.6], [-3.83, 4.34, 30.09], [4.11, 5.35, 28.43], [-3.85, 4.24, 26.93], [1.13, 4.36, 37.79], [3.11, 3.36, 36.42], [1.13, 4.35, 34.76], [3.11, 3.35, 33.22], [1.13, 4.35, 31.61], [3.1, 3.35, 30.1], [1.1, 4.37, 28.41], [3.13, 3.27, 27.1]], "relaxed_positions_A": [[-1.91, 6.25, 7.01], [-3.05, 5.9, 7.94], [1.26, 4.46, 8.24], [1.22, 1.94, 9.01], [1.5, 3.45, 9.49], [3.04, 3.63, 9.96], [0.56, 3.79, 10.75], [3.99, 3.99, 11.21], [-1.18, 5.52, 11.66], [-1.3, 8.0, 12.48], [-1.51, 6.47, 12.93], [-3.05, 6.26, 13.38], [-0.57, 6.13, 14.19], [0.96, 0.96, 14.64], [1.17, 4.38, 15.09], [1.3, 1.91, 15.91], [1.51, 3.44, 16.36], [3.05, 3.65, 16.8], [0.57, 3.78, 17.62], [3.99, 3.99, 18.07], [-1.17, 5.52, 18.52], [-1.3, 8.0, 19.33], [-1.51, 6.47, 19.78], [-3.05, 6.21, 20.19], [-0.57, 6.16, 21.06], [-3.99, 5.9, 21.46], [1.12, 4.38, 21.95], [1.41, 1.87, 22.7], [1.54, 3.41, 23.17], [3.1, 3.74, 23.54], [0.58, 3.61, 24.45], [-0.96, 8.41, 24.87], [-1.3, 6.85, 25.37], [3.04, 6.25, 7.01], [1.91, 5.9, 7.94], [-3.69, 4.46, 8.24], [1.22, 6.89, 9.01], [-3.45, 3.45, 9.49], [-1.91, 3.63, 9.96], [0.56, 8.74, 10.75], [-0.97, 3.99, 11.21], [3.77, 5.52, 11.66], [-1.3, 3.05, 12.48], [-1.51, 1.51, 12.93], [1.91, 6.26, 13.38], [-0.57, 1.17, 14.19], [0.96, 5.92, 14.64], [-3.78, 4.38, 15.09], [1.3, 6.86, 15.91], [-3.44, 3.44, 16.36], [-1.91, 3.65, 16.8], [0.57, 8.73, 17.62], [-0.96, 3.99, 18.07], [3.78, 5.52, 18.52], [-1.3, 3.05, 19.33], [-1.51, 1.51, 19.78], [1.91, 6.24, 20.24], [-0.57, 1.2, 21.05], [0.96, 5.92, 21.5], [-3.86, 4.35, 21.92], [1.35, 6.86, 22.77], [-3.39, 3.46, 23.17], [-1.89, 3.84, 23.58], [0.63, 8.69, 24.51], [-1.02, 3.67, 24.97], [-1.32, 2.08, 25.44], [-1.83, 3.33, 37.77], [0.14, 2.33, 36.41], [-1.84, 3.32, 34.74], [0.15, 2.33, 33.2], [-1.83, 3.32, 31.58], [0.15, 2.33, 30.09], [-1.83, 3.32, 28.44], [0.18, 2.44, 27.02], [-2.82, 6.3, 37.77], [-0.85, 5.3, 36.41], [-2.83, 6.29, 34.74], [-0.85, 5.3, 33.2], [-2.83, 6.3, 31.58], [-0.85, 5.3, 30.05], [-2.87, 6.2, 28.44], [-1.01, 5.45, 26.84], [0.15, 7.29, 37.77], [2.13, 6.29, 36.41], [0.15, 7.28, 34.74], [2.13, 6.29, 33.2], [0.15, 7.26, 31.59], [2.13, 6.28, 30.07], [0.2, 7.31, 28.44], [2.41, 6.34, 26.97], [4.11, 5.31, 37.77], [-3.82, 4.31, 36.41], [4.11, 5.3, 34.74], [-3.82, 4.31, 33.2], [4.11, 5.3, 31.59], [-3.82, 4.28, 30.09], [4.12, 5.31, 28.44], [-3.84, 4.21, 26.98], [1.14, 4.32, 37.77], [3.12, 3.32, 36.41], [1.14, 4.31, 34.74], [3.12, 3.32, 33.2], [1.13, 4.31, 31.58], [3.12, 3.31, 30.09], [1.12, 4.34, 28.43], [3.09, 3.3, 27.11]], "largest_force_eV_per_A": 0.033}, "notes_on_the_results": {"warnings": ["The joined cell has rearranged, moving an atom of O in SiO₂ by 1.4 Å, and another search could end elsewhere.", "Alone, the slab of SiO₂ has rearranged, moving an atom of O by 2.6 Å. Its bare levels are that slab's, and the work is measured against it.", "The method joins the film to the table's slab again only where under 0.5 J/m² of work is left, so this joined cell is the search's own, and may not be the lowest. A lower one would have a higher work, and could have another line-up and dipole.", "The comparison with measurements had each search's own bare slabs and joined cell, so it doesn't test a work that is found this way."]}, "run_times": ["structure search with the learned potential PET-MAD and D3 (106 atoms): 392 s on 16 vCPUs (AMD EPYC).", "r²SCAN+rVV10 potentials and edges of a bulk crystal in our DFT code (12 atoms): 4 s on 16 vCPUs (AMD EPYC).", "HSE06 band edges of a bulk crystal in our DFT code (12 atoms): 8 s on 16 vCPUs (AMD EPYC).", "r²SCAN+rVV10 relaxation of a slab in our DFT code, 5 runs (40 to 106 atoms): 42 to 262 s each on 16 vCPUs (AMD EPYC, Intel Xeon).", "r²SCAN+rVV10 single point of a slab in our DFT code, 5 runs (40 to 106 atoms): 22 to 352 s each on 16 vCPUs (AMD EPYC, Intel Xeon).", "r²SCAN+rVV10 single point of the table's slab in our DFT code (66 atoms): 155 s on 16 vCPUs (Intel Xeon).", "HSE06 band edges of SiO₂, at listed points and over the zone, in our DFT code (12 atoms): 13 s on 16 vCPUs (AMD EPYC)."]}